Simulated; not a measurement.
{"property": "nucleation of a metal on a surface: a small cluster, flat against heaped", "metal": "Mo", "atoms": 5, "substrate": "bare α-Al₂O₃(0001)", "series": ["Mo clusters on bare α-Al₂O₃(0001), by the number of atoms", "Clusters of 5 atoms on bare α-Al₂O₃(0001), by the metal", "Clusters of 5 Mo atoms, by the substrate"], "slab": "The slab was cut from the bulk crystal, with 4 Al–O₃–Al layers, of which the lowest is held. Its back is bare and relaxed. Its cell has 140 atoms.", "method": "Plane-wave PAW DFT, with a dipole correction, a 2×2 k-mesh and 0.03 eV of Gaussian smearing, from which the energies are extrapolated to none. r²SCAN+rVV10 (cutoff 570 eV) chose the structures. PBEsol (510 eV) and rev-vdW-DF2 (510 eV) relaxed those again wherever they give a value, with no wider search. All are on r²SCAN+rVV10's lattice. In the DFT code each final energy had a search for lower electronic states with collinear spins, which doesn't try every magnetic order. There is no spin–orbit, zero-point or thermal term, and no vibrations were calculated. The free atom is in each method's lowest state, which needn't be the real atom's.", "search": "The learned potentials PET-MAD-S v1.6.0 and PET-OMat-S v1.0.0 (with D3) and a third one relaxed 490 random, grown and altered starts, and any that split or came within 4.3 Å of its periodic image was dropped. r²SCAN+rVV10 at 450 eV on a 1×1 k-mesh shifted off Γ began to relax 21 of their low structures, and went on with 8, of which 3 had the full settings. A potential also chose some of the relaxations' steps, but every structure here ends on DFT's own forces (at most 0.06 eV/Å, or 0.08 in the other relaxed methods).", "definitions": "A cluster is heaped if an atom sits on top of others, or stands over 1.2 Å above one and clearly further from the slab, so an upright one counts. Any other is called flat, and can be tilted, puckered or even three-dimensional. Either may be a saddle. One under which a bond of the slab has parted counts apart, as reacted. Reactions, alloying and defects weren't searched for. But for their difference, the energies are of the lower of flat and heaped, and a positive binding is a gain.", "known_errors": "This method missed our own marks against measurements. In r²SCAN+rVV10, dimers' binding on metals had a median error of 47% (0.09 eV; always guessing the measured median gives 34%), too strong in 6 of 14, with the right sign in 10 of 11 changes over 0.1 eV. Lone atoms' binding, nearly all on metals, had a median error of 26% (0.53 eV; always guessing the measured median gives 15%), too strong in 21 of 26, with the right sign in 48 of 62 changes over 0.1 eV. Whether the flat cluster of six is the lower gave the observed wetting in 50 of 59 pairs, and wrongly said 'wets' in 9 and 'does not wet' in 0, while guessing that metals alone are wetted gets 50. No nitride, silica or passivated face was among these. A search of twice the effort from another seed, on 25 random pairs of this sort, ended over 0.1 eV lower for 8 of 129 structures and as much higher for 1 (by at most 1.2 eV, or 11% of that one's binding against free atoms). It found 6 forms that the first hadn't, and missed 3. With a denser mesh (and a metal one layer thicker) or a wider sheet, the binding per atom of 12 clusters of four against free atoms moved by at most 0.09 eV (2%). Heaped less flat moved by at most 0.11 eV (10% of its mean size), but for one case whose new search missed the lowest heap, by 2.0 eV.", "doubts": ["Some of these results are doubtful; see the notes after them."], "note": "Its flat form's atoms differ in height by 1.6 Å, so that form isn't a level layer.", "energies_eV": {"heaped less flat, for the whole cluster (positive if flat is lower)": {"r²SCAN+rVV10": -0.23, "PBEsol": -0.47, "rev-vdW-DF2": -0.43}, "binding per atom, against lone adatoms": {"r²SCAN+rVV10": 2.24, "PBEsol": 3.02, "rev-vdW-DF2": 2.81}, "binding of the last atom, against a lone adatom": {"r²SCAN+rVV10": 2.97, "PBEsol": 3.85, "rev-vdW-DF2": 3.59}, "energy per atom over the bulk metal": {"r²SCAN+rVV10": 2.47, "PBEsol": 2.51, "rev-vdW-DF2": 2.37}, "binding per atom, against free atoms": {"r²SCAN+rVV10": 3.52, "PBEsol": 4.61, "rev-vdW-DF2": 4.39}, "binding against two clusters, of 3 and 2 atoms": {"r²SCAN+rVV10": 3.2, "PBEsol": 3.47, "rev-vdW-DF2": 3.17}}, "agreement_on_the_sign": {"heaped less flat, for the whole cluster (positive if flat is lower)": "all 3 methods agree", "binding per atom, against lone adatoms": "all 3 methods agree"}, "structures_in_r²SCAN+rVV10": {"surface_cell_ang": [[12.58, 0.0], [-6.29, 10.89]], "flat": {"shape": "three-dimensional", "raised_atoms": 0, "distances_between_neighbours_ang": [2.27, 2.3, 2.31, 2.32, 2.7, 2.7, 2.87, 3.06], "each_atom's_nearest_in_the_slab_ang": ["O 2.19, O 2.22, O 2.41", "Al 2.69", "O 2.09, O 2.28", "O 2.31", "Al 2.72"], "heights_over_the_clean_slab's_highest_atom_but_H_ang": [1.5, 2.89, 1.51, 2.05, 3.12], "largest_move_of_a_slab_atom_but_H_ang": 0.59, "bader_charge_e": 0.56, "atoms'_Hirshfeld_moments_muB": [1.3, -0.4, 1.2, -0.2, -0.2], "moment_of_the_cell_muB": 2.0, "highest_filled_and_lowest_empty_level_on_the_mesh_from_the_vacuum_eV": [-3.85, -3.12], "binding_within_the_cluster_lifted_off_and_frozen_eV": 9.32, "binding_of_that_frozen_cluster_to_the_slab_eV": 8.04, "distance_to_its_periodic_image_ang": 8.3, "atoms_from_its_middle_ang": ["Mo -0.31 -1.74 -0.71", "Mo -1.05 0.45 0.68", "Mo -1.05 2.31 -0.70", "Mo 1.11 0.49 -0.17", "Mo 1.30 -1.50 0.91"], "nearest_slab_atoms_ang": ["O 0.02 2.06 -2.49", "O -0.80 -0.59 -2.52", "O 0.90 -2.50 -2.41", "O -2.48 1.65 -2.35", "O 1.87 0.08 -2.31", "O -1.60 -2.97 -2.33", "O -1.61 4.03 -2.34", "Al 1.30 3.14 -1.66", "Al -2.30 -0.01 -1.66", "Al 2.26 -1.58 -1.63", "Al -0.49 -2.03 -3.68", "Al -1.36 2.58 -3.66", "Al 0.41 0.49 -3.32"]}, "heaped": {"shape": "three-dimensional", "raised_atoms": 1, "distances_between_neighbours_ang": [2.28, 2.32, 2.33, 2.36, 2.38, 2.67, 2.75, 2.79, 2.8], "each_atom's_nearest_in_the_slab_ang": ["O 2.10", "O 2.32", "O 2.09", "Al 4.03", "Al 2.72"], "heights_over_the_clean_slab's_highest_atom_but_H_ang": [1.59, 2.01, 1.72, 3.7, 3.12], "largest_move_of_a_slab_atom_but_H_ang": 0.5, "bader_charge_e": 0.4, "atoms'_Hirshfeld_moments_muB": [0.8, 0.7, 0.2, -0.1, 0.4], "moment_of_the_cell_muB": 2.0, "highest_filled_and_lowest_empty_level_on_the_mesh_from_the_vacuum_eV": [-3.77, -2.84], "binding_within_the_cluster_lifted_off_and_frozen_eV": 10.37, "binding_of_that_frozen_cluster_to_the_slab_eV": 7.24, "distance_to_its_periodic_image_ang": 9.3, "atoms_from_its_middle_ang": ["Mo 1.43 -0.19 -0.84", "Mo -0.76 -1.66 -0.42", "Mo -1.24 0.64 -0.71", "Mo 0.38 -0.52 1.27", "Mo 0.19 1.73 0.69"], "nearest_slab_atoms_ang": ["O -0.65 1.07 -2.67", "O 1.23 -0.99 -2.77", "O -1.42 -1.59 -2.64", "O 2.07 1.43 -2.54", "O -3.18 0.59 -2.52", "Al 1.46 -2.61 -2.00", "Al 0.60 2.21 -1.95", "Al -3.01 -1.08 -1.96", "O 3.71 -0.53 -2.50", "O 0.18 -3.62 -2.58", "Al 2.37 0.01 -3.86", "O -2.32 3.03 -2.56", "Al -0.32 -0.51 -3.59", "Al -2.10 1.57 -3.80"]}}, "lone_adatom": {"binding_against_the_free_atom_eV": {"r²SCAN+rVV10": 1.28, "PBEsol": 1.59, "rev-vdW-DF2": 1.58}, "in_r²SCAN+rVV10": {"each_atom's_nearest_in_the_slab_ang": ["O 2.04, O 2.19"], "heights_over_the_clean_slab's_highest_atom_but_H_ang": [1.47], "largest_move_of_a_slab_atom_but_H_ang": 0.53, "bader_charge_e": 0.5, "atoms'_Hirshfeld_moments_muB": [3.5], "moment_of_the_cell_muB": 4.0, "highest_filled_and_lowest_empty_level_on_the_mesh_from_the_vacuum_eV": [-4.43, -2.96]}}, "free_atom's_unpaired_electrons": {"r²SCAN+rVV10": 6.0, "PBEsol": 6.0, "rev-vdW-DF2": 6.0, "HSE06+D3(BJ)": 6.0}, "bulk_metal_cohesive_energy_eV": {"r²SCAN+rVV10": 5.99, "PBEsol": 7.12, "rev-vdW-DF2": 6.76}, "clean_slab_in_r²SCAN+rVV10": {"band_edges_from_the_vacuum_on_a_3x3_mesh_through_Gamma_eV": [-6.64, -1.28]}, "other_runs": "Those of the lone adatom, the clean slab and the other references are in this pair's record of two atoms, and each smaller cluster's in its own.", "notes_on_the_results": {"doubts": ["The program questioned the state or energy of the flat cluster of 4 in HSE06+D3(BJ) (dispersion_reference_change), the heaped cluster in PBEsol (reoriented_spins) and the heaped cluster in rev-vdW-DF2 (reoriented_spins)."]}, "run_times": ["relaxations with a learned potential, and not DFT, 5 runs (145 atoms): 1 to 31 s each on one shared H100.", "search for a cluster's structures on the learned potential PET-MAD-S v1.6.0 (145 atoms): 1,204 s on 8 vCPUs (AMD EPYC).", "search for a cluster's structures on the learned potential PET-OMat-S v1.0.0 (145 atoms): 1,575 s on 8 vCPUs (AMD EPYC).", "r²SCAN+rVV10 points of a first look at a cluster, in the DFT code, 11 runs (145 atoms): 228 to 459 s each on 8 vCPUs (AMD EPYC, Intel Xeon).", "r²SCAN+rVV10 points of a first look at a cluster (first steps chosen on PET-MAD-S v1.6.0, corrected to them), in the DFT code, 5 runs (145 atoms): 237 to 369 s each on 8 vCPUs (AMD EPYC).", "r²SCAN+rVV10 points of a first look at a cluster (first steps chosen on PET-OMat-S v1.0.0, corrected to them), in the DFT code, 5 runs (145 atoms): 217 to 543 s each on 8 vCPUs (AMD EPYC, Intel Xeon).", "r²SCAN+rVV10 points that relax a cluster (first steps chosen on PET-MAD-S v1.6.0, corrected to them), in the DFT code, 4 runs (145 atoms): 131 to 650 s each on 8 vCPUs (AMD EPYC).", "r²SCAN+rVV10 points that relax a cluster, in the DFT code, 4 runs (145 atoms): 263 to 682 s each on 8 vCPUs (AMD EPYC).", "r²SCAN+rVV10 points that relax a cluster, with the search for lower states (first steps chosen on PET-MAD-S v1.6.0, corrected to them), in the DFT code, 2 runs (145 atoms): 450 to 1,115 s each on 16 vCPUs (AMD EPYC).", "r²SCAN+rVV10 points that relax a cluster, with the search for lower states, in the DFT code (145 atoms): 464 s on 16 vCPUs (AMD EPYC).", "PBEsol points that relax a cluster, with the search for lower states (first steps chosen on PET-MAD-S v1.6.0, corrected to them), in the DFT code (145 atoms): 305 s on 16 vCPUs (AMD EPYC).", "rev-vdW-DF2 points that relax a cluster, with the search for lower states (first steps chosen on PET-MAD-S v1.6.0, corrected to them), in the DFT code (145 atoms): 683 s on 16 vCPUs (AMD EPYC).", "r²SCAN+rVV10 single points of a cluster lifted off its slab, with the search for lower states, in the DFT code, 2 runs (5 atoms): 247 to 444 s each on 8 vCPUs (AMD EPYC).", "PBEsol points that relax a cluster, with the search for lower states, in the DFT code (145 atoms): 264 s on 16 vCPUs (AMD EPYC).", "rev-vdW-DF2 points that relax a cluster, with the search for lower states, in the DFT code (145 atoms): 336 s on 16 vCPUs (AMD EPYC)."]}